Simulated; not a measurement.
{"material": "amorphous Al₇₄Si₂₆ oxide", "family": "silicate, aluminate and oxynitride glasses", "design": {"Al": 74, "Mg": 0, "Sr": 0, "La": 0, "Y": 0, "Sc": 0, "Ta": 0, "Ti": 0, "nitrogen": 0}, "nominal_atomic_percent": {"Al": 28.14, "Si": 9.89, "O": 61.98}, "method": "One small cell of this glass, which a learned potential quenched from the melt. r²SCAN in the DFT code relaxed the atoms without spin, in a cell whose volume the potential had set, and HSE06 was run on the result. A gap lies between a cell's highest filled and lowest empty levels at Γ, so tail and defect states count. The formation energy is from the elements' crystals and O₂ and N₂ molecules, with no correction. The quench is many orders of magnitude faster than any real melt's, and the glass has no hydrogen or pores, so a deposited film may be denser or lighter. This composition may crystallise or unmix when it is really melted.", "check_against_measurements": "None of these values has been checked against measurements.", "atoms_in_the_cell": {"Al": 22, "O": 49, "Si": 8}, "shows_crystalline_order": false, "formation_energy_ev_per_atom": -3.076, "r2scan_gap_ev": 4.608, "hse06_gap_ev": 5.728, "relaxation": {"converged": true, "steps": 7, "energy_change_ev": -0.081, "largest_force_left_ev_per_angstrom": 0.047}, "structure_from_the_learned_potential": {"cubic_cell_side_angstrom": 9.912, "positions_angstrom": {"Al": [[0.093, 1.441, 9.167], [7.088, 4.118, 6.377], [8.685, 8.673, 8.457], [9.041, 6.505, 6.542], [3.638, 7.268, 0.035], [7.732, 1.247, 6.863], [5.011, 3.031, 5.014], [9.411, 6.743, 0.733], [2.474, 2.503, 5.215], [3.834, 5.666, 5.726], [6.176, 5.737, 3.699], [3.898, 5.757, 2.256], [3.319, 1.699, 9.811], [4.755, 1.699, 7.389], [4.196, 4.621, 8.713], [5.411, 8.979, 7.809], [6.239, 6.417, 8.137], [9.828, 9.459, 1.642], [0.129, 3.515, 7.07], [1.418, 6.395, 7.959], [1.431, 4.253, 9.619], [2.385, 9.452, 8.249]], "O": [[0.199, 3.646, 1.96], [0.679, 5.83, 9.763], [2.439, 4.861, 8.292], [1.583, 9.368, 2.031], [8.457, 2.027, 3.225], [3.768, 5.55, 0.382], [2.297, 3.034, 0.789], [6.231, 0.654, 7.584], [7.114, 8.073, 7.9], [1.978, 9.321, 6.592], [2.55, 8.185, 4.259], [1.147, 2.457, 6.254], [4.528, 1.296, 1.052], [4.866, 5.558, 7.209], [9.237, 7.323, 5.056], [9.716, 7.116, 2.408], [5.077, 7.627, 9.021], [2.323, 7.807, 8.919], [5.079, 2.437, 3.4], [3.983, 9.867, 3.133], [8.785, 9.294, 3.158], [3.513, 7.574, 1.828], [1.725, 0.815, 9.283], [6.484, 0.393, 2.735], [2.006, 2.364, 3.507], [4.095, 2.818, 8.654], [4.497, 6.128, 4.063], [7.686, 0.578, 5.262], [4.499, 8.44, 6.321], [3.999, 0.254, 8.431], [2.47, 4.859, 2.651], [3.508, 4.011, 5.286], [7.231, 7.064, 3.479], [9.355, 1.274, 0.955], [6.03, 4.868, 9.245], [8.365, 2.953, 6.779], [8.92, 0.518, 8.09], [9.812, 7.543, 7.741], [5.773, 5.195, 2.023], [0.283, 5.234, 6.879], [7.839, 6.068, 0.542], [0.247, 3.15, 8.842], [5.849, 2.933, 6.616], [3.921, 1.637, 5.803], [9.227, 8.515, 0.255], [2.515, 6.734, 6.335], [6.495, 4.371, 4.735], [7.628, 3.45, 1.067], [7.524, 5.689, 7.014]], "Si": [[4.987, 1.079, 2.563], [8.84, 2.648, 1.801], [1.813, 3.445, 2.365], [8.729, 7.593, 3.585], [2.936, 8.288, 5.833], [2.855, 8.789, 2.805], [7.75, 0.631, 3.685], [6.821, 4.86, 0.769]]}}, "structure_relaxed_by_dft": {"cubic_cell_side_angstrom": 9.912, "positions_angstrom": {"Al": [[0.085, 1.446, 9.172], [7.066, 4.123, 6.376], [8.68, 8.692, 8.444], [9.039, 6.511, 6.547], [3.649, 7.263, 0.032], [7.686, 1.293, 6.854], [5.01, 3.006, 5.012], [9.428, 6.755, 0.738], [2.473, 2.48, 5.231], [3.82, 5.644, 5.707], [6.172, 5.74, 3.697], [3.894, 5.755, 2.253], [3.319, 1.685, 9.795], [4.743, 1.682, 7.382], [4.194, 4.616, 8.705], [5.402, 8.978, 7.812], [6.232, 6.421, 8.118], [9.844, 9.415, 1.672], [0.138, 3.516, 7.063], [1.433, 6.392, 7.941], [1.421, 4.255, 9.623], [2.376, 9.445, 8.232]], "O": [[0.197, 3.661, 1.987], [0.69, 5.838, 9.77], [2.435, 4.853, 8.29], [1.611, 9.403, 2.024], [8.462, 2.043, 3.255], [3.773, 5.547, 0.38], [2.284, 3.028, 0.784], [6.223, 0.649, 7.609], [7.118, 8.078, 7.878], [1.955, 9.309, 6.582], [2.535, 8.189, 4.259], [1.17, 2.442, 6.298], [4.523, 1.291, 1.043], [4.863, 5.538, 7.202], [9.249, 7.346, 5.067], [9.747, 7.225, 2.395], [5.085, 7.613, 9.013], [2.342, 7.801, 8.908], [5.082, 2.43, 3.392], [4.005, 9.868, 3.154], [8.783, 9.316, 3.19], [3.512, 7.577, 1.822], [1.709, 0.803, 9.267], [6.496, 0.398, 2.7], [2.004, 2.351, 3.519], [4.087, 2.815, 8.638], [4.49, 6.128, 4.046], [7.609, 0.597, 5.258], [4.48, 8.44, 6.337], [3.982, 0.251, 8.433], [2.471, 4.848, 2.642], [3.509, 3.991, 5.285], [7.262, 7.038, 3.462], [9.371, 1.274, 0.973], [6.048, 4.867, 9.251], [8.373, 2.975, 6.751], [8.903, 0.538, 8.081], [9.806, 7.54, 7.752], [5.772, 5.187, 2.023], [0.284, 5.24, 6.873], [7.871, 6.051, 0.581], [0.226, 3.157, 8.847], [5.874, 2.884, 6.603], [3.93, 1.616, 5.787], [9.232, 8.527, 0.241], [2.522, 6.724, 6.328], [6.458, 4.381, 4.746], [7.626, 3.444, 1.107], [7.519, 5.697, 7.004]], "Si": [[4.998, 1.075, 2.551], [8.852, 2.649, 1.821], [1.82, 3.427, 2.371], [8.739, 7.611, 3.601], [2.931, 8.28, 5.835], [2.877, 8.793, 2.811], [7.74, 0.651, 3.688], [6.829, 4.861, 0.78]]}}, "run_times": ["a learned potential's quench at 7 K/ps in LAMMPS, 4 melts to a run, 4 runs (397 to 400 atoms): 3,901 to 3,987 s each on 4 vCPUs (AMD EPYC).", "a learned potential's quench of 6 small cells in LAMMPS (79 atoms): 285 s on 4 vCPUs (AMD EPYC).", "r²SCAN relaxation, 6 runs (79 to 84 atoms): 10 to 56 s each on 16 vCPUs (AMD EPYC).", "r²SCAN single point, 6 runs (79 to 84 atoms): 5 to 10 s each on 16 vCPUs (AMD EPYC, Intel Xeon).", "HSE06 single point, 6 runs (79 to 84 atoms): 12 to 25 s each on 16 vCPUs (AMD EPYC, Intel Xeon)."]}